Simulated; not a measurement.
{"material": "I-42m Ag₂ZnSnS₄(001) on P6₃/mmc WSe₂(0001)", "family": "junctions of semiconductors and insulators", "design": {"substrate": "WSe2", "film": "Ag2ZnSnS4", "fit": 1}, "method": "One abrupt interface between two stoichiometric slabs in vacuum, at 0 K, with the film strained to the substrate. Indices are on the axes of each space group's standard setting. Each crystal was relaxed beforehand in r²SCAN+rVV10 in VASP. The learned potential PET-MAD ranked its faces and endings, and with D3 chose the arrangement, and but for magnetic metals and some other magnets set the film's thinning and inner displacements and each slab's far face, which DFT holds as they are. r²SCAN+rVV10 in our DFT code (PAW, 480 eV, dipole correction) relaxed up to 6 Å on each side of the interface, and the same atoms of each slab alone, for up to three pairs of endings. The values are those of the pair with the highest work of separation less the cost of its two cuts, which is the potential's less what the bare slabs gain in DFT. Band edges are those of the unstrained bulk crystals in HSE06, plus any spin–orbit shift from r²SCAN in VASP, lined up by the atoms' potentials in each slab's middle, and followed to the interface along any field there.", "check_against_measurements": {"summary": "The valence offsets were compared with published measurements on 103 pairs, whatever face was measured, and the conduction offsets on 40, many of them derived from measured gaps. They were 0.91 and 0.93 eV off (root mean square). Half of the valence offsets were within 0.38 eV, but 19 missed by over 1 eV, and the worst by 3.9 eV. Sorted afterwards, those with a face that is said to be made neutral by a partly filled plane, or with a warning of a field, did no better than predicting no change, and those with a gap of over 6 eV were about 1.2 eV off. The work and the dipole are unchecked. About a fifth of the library was added after this comparison: most of its magnets, ordered alloys and semimetals, every crystal of over 24 atoms, and those with Pr, Nd or a noble gas.", "properties": {"valence offset": {"bar": "missed, with a mean error in a change of 0.92 eV, against a bar of 0.35 and 1.76 for predicting no change", "least_change_taken_as_resolved": "0.95 eV"}, "conduction offset": {"bar": "missed, with a mean error in a change of 0.70 eV, against a bar of 0.35 and 1.42 for predicting no change", "least_change_taken_as_resolved": "0.95 eV"}}}, "warnings": ["Nothing tests how far the two crystals would react in time, or whether this interface could be grown. Other faces, endings or oxygen contents can give very different values."], "caution": "Some of these results are doubtful; see the notes after them.", "substrate": {"formula": "WSe2", "space_group": "P6_3/mmc", "lattice_lengths_A": [3.299, 3.299, 13.083], "face": "(0001)", "cells_in_the_ending": 1, "outer_planes_before_relaxing": "Se, W at 1.7 Å", "on_the_relaxed_bare_face": "each element's outermost atom lies at a depth of 0.0 Å for Se and 1.7 Å for W", "hse06_gap_eV": 1.42, "r2scan_rvv10_gap_without_spin_orbit_coupling_eV": 1.12, "spin_orbit_coupling_included": true, "bare_ionisation_energy_eV": 5.12, "bare_electron_affinity_eV": 3.7}, "film": {"formula": "Ag2ZnSnS4", "space_group": "I-42m", "lattice_lengths_A": [5.451, 5.451, 12.152], "face": "(001)", "cells_in_the_ending": 1, "outer_planes_before_relaxing": "Ag, S₂ at 1.6 Å (the cut goes through a plane of Ag₂, and leaves it partly filled, with Ag)", "on_the_relaxed_bare_face": "each element's outermost atom lies at a depth of 0.0 Å for Ag, 0.3 Å for S, 1.7 Å for Zn and 1.7 Å for Sn", "note": "The lattice lengths are the unstrained crystal's, and the bare levels the strained film's.", "hse06_gap_eV": 1.32, "r2scan_rvv10_gap_without_spin_orbit_coupling_eV": 0.64, "spin_orbit_coupling_included": true, "bare_ionisation_energy_eV": 5.75, "bare_electron_affinity_eV": 4.42}, "fit": "3 cells of Ag₂ZnSnS₄(001) on 10 of WSe₂(0001), with [010] along [1-100], in 94.3 Å² and 216 atoms; the film is strained by +4.8% and +0.9% in the plane and −3.7% along its normal", "values": {"valence_offset_eV": -0.17, "conduction_offset_eV": -0.26, "work_of_separation_J_per_m2": 0.37, "shortest_distance_across_A": 2.77, "interface_dipole_eV": 0.46, "alignment": "staggered (type II), with the lower conduction edge in Ag₂ZnSnS₄ and the higher valence edge in WSe₂"}, "standard_errors": {}, "definitions": {"valence_offset_eV": "The film's valence edge less the substrate's.", "conduction_offset_eV": "The film's conduction edge less the substrate's.", "work_of_separation_J_per_m2": "The energy to part the interface into two relaxed slabs, with the film still strained.", "shortest_distance_across_A": "The shortest distance between an atom of the substrate and one of the film.", "interface_dipole_eV": "How far joining raises the film's levels against the substrate's, from where a common vacuum level puts them."}, "search": ["the learned potential PET-MAD, with D3's dispersion, relaxed 32 placings, and has a work of separation of 0.42 J/m² for this one", "WSe₂ ends, before relaxing and in one cell of its face, in Se, W at 1.7 Å", "Ag₂ZnSnS₄ ends, before relaxing and in one cell of its face, in Ag, S₂ at 1.6 Å (the cut goes through a plane of Ag₂, and leaves it partly filled, with Ag)"], "other_endings": [], "bonding": "shortest distance across 2.77 Å (Ag–Se, the film's atom first); contacts within 1.17 times their covalent radii and 0.7 Å of both atoms' shortest: Ag–Se 3.2 per nm² at 2.77–2.98 Å", "structure": {"cell_A": [[0.0, 5.715, 0.0], [-16.497, 0.0, 0.0], [0.0, 0.0, 60.48]], "symbols": "Se W Se Se W Se Se W Se Se W Se Se W Se Se W Se Se W Se Se W Se Se W Se Se W Se Se W Se Se W Se Se W Se Se W Se Se W Se Se W Se Se W Se Se W Se Se W Se Se W Se Se W Se Se W Se Se W Se Se W Se Se W Se Se W Se Se W Se Se W Se Se W Se Se W Se Se W Se Se W Se Se W Se Se W Se Se W Se Se W Se Se W Se Se W Se Se W Se Se W Se Ag S S Zn Sn S S Ag Ag S S Zn Sn S S Ag Ag S S Zn Sn S S Ag Ag S S Zn Sn S S Ag Ag S S Zn Sn S S Ag Ag S S Zn Sn S S Ag Ag S S Zn Sn S S Ag Ag S S Zn Sn S S Ag Ag S S Zn Sn S S Ag Ag S S Zn Sn S S Ag Ag S S Zn Sn S S Ag Ag S S Zn Sn S S Ag", "substrate_atoms": 120, "positions_from_the_learned_potential_A": [[-11.54, 0.95, 6.63], [-13.19, 1.9, 8.3], [-11.54, 0.95, 9.96], [-13.2, 1.9, 13.27], [-11.55, 0.95, 14.94], [-13.2, 1.9, 16.6], [-11.55, 0.95, 19.81], [-13.2, 1.9, 21.48], [-11.55, 0.95, 23.15], [-13.21, 1.9, 26.46], [-11.56, 0.94, 28.12], [-13.2, 1.9, 29.79], [-13.19, 3.8, 6.63], [-14.84, 4.76, 8.3], [-13.19, 3.8, 9.96], [-14.85, 4.76, 13.27], [-13.2, 3.81, 14.94], [-14.85, 4.76, 16.6], [-13.2, 3.81, 19.81], [-14.85, 4.76, 21.48], [-13.2, 3.81, 23.15], [-14.86, 4.75, 26.46], [-13.2, 3.8, 28.12], [-14.85, 4.76, 29.78], [-8.24, 0.95, 6.63], [-9.89, 1.9, 8.3], [-8.24, 0.95, 9.96], [-9.9, 1.9, 13.27], [-8.25, 0.95, 14.94], [-9.9, 1.9, 16.6], [-8.25, 0.95, 19.81], [-9.9, 1.9, 21.48], [-8.25, 0.95, 23.15], [-9.91, 1.89, 26.45], [-8.26, 0.95, 28.11], [-9.91, 1.89, 29.78], [-9.89, 3.8, 6.63], [-11.54, 4.76, 8.3], [-9.89, 3.8, 9.96], [-11.55, 4.76, 13.27], [-9.9, 3.81, 14.94], [-11.55, 4.76, 16.6], [-9.9, 3.81, 19.81], [-11.55, 4.76, 21.48], [-9.9, 3.81, 23.15], [-11.56, 4.75, 26.46], [-9.91, 3.79, 28.11], [-11.55, 4.74, 29.79], [-4.94, 0.95, 6.63], [-6.59, 1.9, 8.3], [-4.95, 0.95, 9.96], [-6.6, 1.9, 13.27], [-4.95, 0.95, 14.94], [-6.6, 1.9, 16.6], [-4.95, 0.95, 19.81], [-6.6, 1.9, 21.48], [-4.95, 0.95, 23.15], [-6.6, 1.89, 26.45], [-4.96, 0.94, 28.12], [-6.61, 1.9, 29.78], [-6.59, 3.8, 6.63], [-8.24, 4.76, 8.3], [-6.59, 3.8, 9.96], [-8.25, 4.76, 13.27], [-6.6, 3.81, 14.94], [-8.25, 4.76, 16.6], [-6.6, 3.81, 19.81], [-8.25, 4.76, 21.48], [-6.6, 3.81, 23.15], [-8.26, 4.75, 26.45], [-6.6, 3.8, 28.11], [-8.26, 4.75, 29.75], [-1.64, 0.95, 6.63], [-3.3, 1.9, 8.3], [-1.65, 0.95, 9.96], [-3.3, 1.9, 13.27], [-1.65, 0.95, 14.94], [-3.3, 1.9, 16.6], [-1.65, 0.95, 19.81], [-3.3, 1.9, 21.48], [-1.65, 0.95, 23.15], [-3.3, 1.89, 26.46], [-1.66, 0.94, 28.13], [-3.31, 1.89, 29.79], [-3.29, 3.8, 6.63], [-4.95, 4.76, 8.3], [-3.3, 3.8, 9.96], [-4.95, 4.76, 13.27], [-3.3, 3.81, 14.94], [-4.95, 4.76, 16.6], [-3.3, 3.81, 19.81], [-4.95, 4.76, 21.48], [-3.3, 3.81, 23.15], [-4.95, 4.75, 26.45], [-3.31, 3.79, 28.12], [-4.96, 4.75, 29.79], [-14.84, 0.95, 6.63], [-16.49, 1.9, 8.3], [-14.84, 0.95, 9.96], [-0.0, 1.9, 13.27], [-14.85, 0.95, 14.94], [-0.0, 1.9, 16.6], [-14.85, 0.95, 19.81], [-0.0, 1.9, 21.48], [-14.85, 0.95, 23.15], [-0.01, 1.89, 26.47], [-14.86, 0.95, 28.13], [-0.01, 1.89, 29.79], [-16.49, 3.8, 6.63], [-1.65, 4.76, 8.3], [-16.49, 3.8, 9.96], [-1.65, 4.76, 13.27], [-0.0, 3.81, 14.94], [-1.65, 4.76, 16.6], [-0.0, 3.81, 19.81], [-1.65, 4.76, 21.48], [-0.0, 3.81, 23.15], [-1.66, 4.75, 26.46], [-0.01, 3.79, 28.13], [-1.66, 4.74, 29.78], [-11.06, 1.86, 53.85], [-9.43, 0.24, 53.51], [-7.16, 3.5, 53.51], [-8.29, 1.87, 52.14], [-11.04, 4.73, 52.11], [-9.64, 3.26, 50.75], [-6.93, 0.49, 50.75], [-8.28, 4.72, 49.17], [-11.04, 1.87, 49.17], [-6.88, 3.32, 47.59], [-9.69, 0.42, 47.6], [-11.04, 4.73, 46.25], [-8.29, 1.87, 46.24], [-6.88, 0.41, 44.89], [-9.7, 3.33, 44.89], [-11.03, 1.87, 43.31], [-8.29, 4.73, 43.32], [-9.63, 0.47, 41.74], [-6.94, 3.27, 41.75], [-8.29, 1.87, 40.4], [-11.04, 4.73, 40.39], [-9.63, 3.26, 39.04], [-6.95, 0.47, 39.04], [-8.28, 4.72, 37.46], [-11.04, 1.87, 37.47], [-6.88, 3.35, 35.89], [-9.68, 0.4, 35.9], [-11.04, 4.74, 34.51], [-8.28, 1.88, 34.56], [-6.69, 0.62, 33.19], [-9.87, 3.14, 33.2], [-8.29, 4.74, 32.44], [-5.56, 1.86, 53.85], [-3.93, 0.24, 53.51], [-1.66, 3.5, 53.51], [-2.79, 1.87, 52.14], [-5.54, 4.73, 52.11], [-4.15, 3.26, 50.75], [-1.43, 0.49, 50.75], [-2.79, 4.72, 49.17], [-5.54, 1.87, 49.17], [-1.39, 3.32, 47.59], [-4.19, 0.42, 47.6], [-5.54, 4.73, 46.25], [-2.79, 1.87, 46.24], [-1.38, 0.41, 44.89], [-4.2, 3.33, 44.89], [-5.54, 1.87, 43.31], [-2.79, 4.73, 43.32], [-4.13, 0.47, 41.74], [-1.44, 3.27, 41.75], [-2.79, 1.87, 40.4], [-5.54, 4.73, 40.39], [-4.13, 3.26, 39.04], [-1.45, 0.47, 39.04], [-2.79, 4.72, 37.46], [-5.54, 1.87, 37.47], [-1.39, 3.36, 35.89], [-4.17, 0.4, 35.89], [-5.53, 4.73, 34.51], [-2.79, 1.88, 34.54], [-1.18, 0.65, 33.17], [-4.37, 3.14, 33.16], [-2.75, 4.72, 32.49], [-0.06, 1.86, 53.85], [-14.93, 0.24, 53.51], [-12.66, 3.5, 53.51], [-13.79, 1.87, 52.14], [-0.04, 4.73, 52.11], [-15.14, 3.26, 50.75], [-12.43, 0.49, 50.75], [-13.78, 4.72, 49.17], [-0.04, 1.87, 49.17], [-12.38, 3.32, 47.59], [-15.19, 0.42, 47.6], [-0.04, 4.73, 46.25], [-13.79, 1.87, 46.24], [-12.37, 0.41, 44.89], [-15.2, 3.33, 44.89], [-0.04, 1.87, 43.31], [-13.79, 4.73, 43.32], [-15.13, 0.47, 41.74], [-12.44, 3.27, 41.75], [-13.79, 1.87, 40.4], [-0.04, 4.73, 40.39], [-15.12, 3.26, 39.04], [-12.45, 0.47, 39.04], [-13.78, 4.72, 37.46], [-0.04, 1.87, 37.47], [-12.39, 3.35, 35.89], [-15.18, 0.4, 35.89], [-0.03, 4.74, 34.5], [-13.78, 1.87, 34.54], [-12.19, 0.62, 33.16], [-15.37, 3.12, 33.17], [-13.82, 4.77, 32.45]], "relaxed_positions_A": [[-11.54, 0.95, 6.63], [-13.19, 1.9, 8.3], [-11.54, 0.95, 9.96], [-13.2, 1.9, 13.27], [-11.55, 0.95, 14.94], [-13.2, 1.9, 16.6], [-11.55, 0.95, 19.81], [-13.2, 1.9, 21.48], [-11.55, 0.95, 23.15], [-13.21, 1.9, 26.44], [-11.56, 0.94, 28.1], [-13.21, 1.9, 29.77], [-13.19, 3.8, 6.63], [-14.84, 4.76, 8.3], [-13.19, 3.8, 9.96], [-14.85, 4.76, 13.27], [-13.2, 3.81, 14.94], [-14.85, 4.76, 16.6], [-13.2, 3.81, 19.81], [-14.85, 4.76, 21.48], [-13.2, 3.81, 23.15], [-14.86, 4.75, 26.44], [-13.2, 3.8, 28.1], [-14.86, 4.76, 29.76], [-8.24, 0.95, 6.63], [-9.89, 1.9, 8.3], [-8.24, 0.95, 9.96], [-9.9, 1.9, 13.27], [-8.25, 0.95, 14.94], [-9.9, 1.9, 16.6], [-8.25, 0.95, 19.81], [-9.9, 1.9, 21.48], [-8.25, 0.95, 23.15], [-9.92, 1.89, 26.42], [-8.26, 0.95, 28.09], [-9.91, 1.89, 29.77], [-9.89, 3.8, 6.63], [-11.54, 4.76, 8.3], [-9.89, 3.8, 9.96], [-11.55, 4.76, 13.27], [-9.9, 3.81, 14.94], [-11.55, 4.76, 16.6], [-9.9, 3.81, 19.81], [-11.55, 4.76, 21.48], [-9.9, 3.81, 23.15], [-11.56, 4.75, 26.43], [-9.92, 3.79, 28.09], [-11.55, 4.75, 29.77], [-4.94, 0.95, 6.63], [-6.59, 1.9, 8.3], [-4.95, 0.95, 9.96], [-6.6, 1.9, 13.27], [-4.95, 0.95, 14.94], [-6.6, 1.9, 16.6], [-4.95, 0.95, 19.81], [-6.6, 1.9, 21.48], [-4.95, 0.95, 23.15], [-6.6, 1.89, 26.42], [-4.96, 0.94, 28.1], [-6.61, 1.9, 29.76], [-6.59, 3.8, 6.63], [-8.24, 4.76, 8.3], [-6.59, 3.8, 9.96], [-8.25, 4.76, 13.27], [-6.6, 3.81, 14.94], [-8.25, 4.76, 16.6], [-6.6, 3.81, 19.81], [-8.25, 4.76, 21.48], [-6.6, 3.81, 23.15], [-8.26, 4.75, 26.43], [-6.6, 3.79, 28.09], [-8.26, 4.75, 29.73], [-1.64, 0.95, 6.63], [-3.3, 1.9, 8.3], [-1.65, 0.95, 9.96], [-3.3, 1.9, 13.27], [-1.65, 0.95, 14.94], [-3.3, 1.9, 16.6], [-1.65, 0.95, 19.81], [-3.3, 1.9, 21.48], [-1.65, 0.95, 23.15], [-3.31, 1.89, 26.44], [-1.66, 0.94, 28.11], [-3.31, 1.89, 29.78], [-3.29, 3.8, 6.63], [-4.95, 4.76, 8.3], [-3.3, 3.8, 9.96], [-4.95, 4.76, 13.27], [-3.3, 3.81, 14.94], [-4.95, 4.76, 16.6], [-3.3, 3.81, 19.81], [-4.95, 4.76, 21.48], [-3.3, 3.81, 23.15], [-4.95, 4.75, 26.43], [-3.32, 3.79, 28.1], [-4.97, 4.75, 29.77], [-14.84, 0.95, 6.63], [-16.49, 1.9, 8.3], [-14.84, 0.95, 9.96], [0.0, 1.9, 13.27], [-14.85, 0.95, 14.94], [0.0, 1.9, 16.6], [-14.85, 0.95, 19.81], [0.0, 1.9, 21.48], [-14.85, 0.95, 23.15], [-0.02, 1.89, 26.43], [-14.86, 0.95, 28.1], [-0.01, 1.89, 29.78], [-16.49, 3.8, 6.63], [-1.65, 4.76, 8.3], [-16.49, 3.8, 9.96], [-1.65, 4.76, 13.27], [0.0, 3.81, 14.94], [-1.65, 4.76, 16.6], [0.0, 3.81, 19.81], [-1.65, 4.76, 21.48], [0.0, 3.81, 23.15], [-1.66, 4.75, 26.44], [-0.01, 3.79, 28.1], [-1.67, 4.74, 29.76], [-11.05, 1.88, 53.84], [-9.43, 0.26, 53.5], [-7.16, 3.51, 53.5], [-8.29, 1.88, 52.14], [-11.04, 4.74, 52.1], [-9.64, 3.27, 50.74], [-6.93, 0.5, 50.74], [-8.28, 4.74, 49.16], [-11.04, 1.88, 49.17], [-6.88, 3.34, 47.59], [-9.69, 0.43, 47.59], [-11.03, 4.74, 46.25], [-8.28, 1.88, 46.23], [-6.87, 0.42, 44.89], [-9.7, 3.34, 44.89], [-11.03, 1.88, 43.31], [-8.29, 4.74, 43.32], [-9.63, 0.48, 41.74], [-6.94, 3.29, 41.74], [-8.28, 1.88, 40.4], [-11.03, 4.74, 40.38], [-9.62, 3.28, 39.04], [-6.95, 0.49, 39.04], [-8.28, 4.74, 37.46], [-11.04, 1.88, 37.46], [-6.88, 3.36, 35.89], [-9.68, 0.41, 35.9], [-11.04, 4.75, 34.51], [-8.29, 1.88, 34.55], [-6.69, 0.64, 33.18], [-9.89, 3.13, 33.18], [-8.29, 4.74, 32.5], [-5.56, 1.88, 53.84], [-3.93, 0.26, 53.5], [-1.66, 3.51, 53.5], [-2.79, 1.88, 52.14], [-5.54, 4.74, 52.1], [-4.14, 3.27, 50.74], [-1.43, 0.5, 50.74], [-2.78, 4.74, 49.16], [-5.54, 1.88, 49.17], [-1.38, 3.34, 47.59], [-4.19, 0.43, 47.59], [-5.53, 4.74, 46.25], [-2.79, 1.88, 46.23], [-1.37, 0.42, 44.89], [-4.2, 3.34, 44.89], [-5.53, 1.88, 43.31], [-2.79, 4.74, 43.32], [-4.13, 0.48, 41.74], [-1.44, 3.29, 41.74], [-2.78, 1.88, 40.4], [-5.53, 4.74, 40.38], [-4.12, 3.28, 39.04], [-1.45, 0.49, 39.04], [-2.78, 4.74, 37.46], [-5.54, 1.88, 37.46], [-1.39, 3.36, 35.88], [-4.18, 0.41, 35.89], [-5.53, 4.74, 34.5], [-2.79, 1.89, 34.54], [-1.19, 0.66, 33.16], [-4.38, 3.13, 33.14], [-2.77, 4.74, 32.53], [-0.06, 1.88, 53.84], [-14.93, 0.26, 53.5], [-12.65, 3.51, 53.5], [-13.79, 1.88, 52.14], [-0.04, 4.74, 52.1], [-15.14, 3.27, 50.74], [-12.43, 0.5, 50.74], [-13.78, 4.74, 49.16], [-0.04, 1.88, 49.17], [-12.38, 3.34, 47.59], [-15.19, 0.43, 47.59], [-0.04, 4.74, 46.25], [-13.78, 1.88, 46.23], [-12.37, 0.42, 44.89], [-15.19, 3.34, 44.89], [-0.03, 1.88, 43.31], [-13.79, 4.74, 43.32], [-15.13, 0.48, 41.74], [-12.44, 3.29, 41.74], [-13.78, 1.88, 40.4], [-0.04, 4.74, 40.38], [-15.12, 3.28, 39.04], [-12.44, 0.49, 39.04], [-13.78, 4.74, 37.46], [-0.04, 1.88, 37.46], [-12.39, 3.36, 35.89], [-15.17, 0.41, 35.88], [-0.03, 4.74, 34.5], [-13.78, 1.88, 34.54], [-12.19, 0.63, 33.14], [-15.38, 3.11, 33.15], [-13.81, 4.77, 32.51]], "largest_force_eV_per_A": 0.041}, "notes_on_the_results": {"known_limit": "Our DFT code often warns that a k-mesh, which is shifted off Γ, lacks the crystal's symmetry. For 107 bulk crystals with that warning, the HSE06 gaps were within 0.1 eV of VASP's. Its effect on the slabs is untested. ", "warnings": ["Ag₂ZnSnS₄'s bare levels, and so the dipole, are those of its partly filled plane, and may be far from a real surface's. So may the line-up, where the crystals hardly bond."]}, "run_times": ["structure search with the learned potential PET-MAD and D3 (216 atoms): 264 s on 16 vCPUs (AMD EPYC).", "r²SCAN+rVV10 potentials and edges of a bulk crystal in our DFT code, 2 runs (6 to 8 atoms): 5 to 6 s each on 16 vCPUs (AMD EPYC).", "HSE06 band edges of a bulk crystal in our DFT code, 2 runs (6 to 8 atoms): 12 to 15 s each on 16 vCPUs (AMD EPYC).", "r²SCAN+rVV10 relaxation of a slab in our DFT code (216 atoms): 1,128 s on 60 vCPUs (Intel Xeon).", "r²SCAN+rVV10 single point of a slab in our DFT code (216 atoms): 494 s on 60 vCPUs (Intel Xeon).", "r²SCAN+rVV10 relaxation of a slab in our DFT code, 2 runs (96 to 120 atoms): 92 to 296 s each on 16 vCPUs (AMD EPYC, Intel Xeon).", "r²SCAN+rVV10 single point of a slab in our DFT code, 2 runs (96 to 120 atoms): 72 to 173 s each on 16 vCPUs (AMD EPYC, Intel Xeon)."]}